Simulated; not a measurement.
{"formula": "Rb2PtO2", "space_group": "I4/mmm", "property": "orbital make-up of the electronic states", "method": {"name": "r²SCAN, with Löwdin's projections of the states", "program": "our DFT code", "known_error": "In our tests on 61 crystals, our DFT code and VASP agreed within 0.05 eV on a centre and 1 point on a share nine times in ten, but another choice of orbitals often changes a share by 10 to 60% of itself, and typically moves a centre by 0.1 eV, or by 0.3 for an early metal's d and 0.7 for a metal's p."}, "notes": ["Our DFT code projects the states on free atoms' orbitals, made orthogonal by Löwdin's method, and our own script averages over energy, so counts and shares are approximate.", "A shell's centre is the mean energy of the middle 80% of its filled states, over all its element's atoms, and its marks are the means around their 10% and 90% points. Its count includes its share of the bonds, so a formally empty shell has one too.", "What a shell has below the lowest energy that is counted, as in the 2s bands of N, O and F, is left out, so its count can be short.", "Energies are from the valence-band top, and states are counted down to −12 eV, or −17 for Rb 4p. A shell may have gaps between its marks, so its centre is a mean and needn't be a level. Weight in a distant band can pull a mark far out, and the centre too.", "The shares of the highest filled and the lowest empty state are means over any states that are degenerate with them. Those within 0.3 eV can differ, since a flatter band nearby can outweigh that state.", "The rest of the states lies in shells that aren't named, such as most elements' outer s, or in no orbital, as between the atoms. Most metals' empty p shells aren't projected on, so their neighbours' counts and shares take in part of that weight.", "These states are calculated without spin–orbit coupling, which would split Pt 5d and Rb 4p.", "The remaining notes are on the crystal's structure and ground state.", "With spin–orbit coupling a gap in r²SCAN is usually too narrow, so it needn't be nearer the real one than the gap without.", "The magnetic orders were compared without spin–orbit coupling, which is strong on Pt, and can change which is lowest.", "r²SCAN can choose the wrong magnetic order, or give one to a crystal that really has none."], "caution": "The crystal's structure or ground state is in some doubt; see the notes after the results.", "structure": {"cell": {"a": 4.237, "c": 13.377}, "sites": [["Rb", "4e", 0, 0, 0.3517], ["Pt", "2a", 0, 0, 0], ["O", "4e", 0, 0, 0.1379]], "relaxed_in": "r²SCAN", "starting_structure": "a guess, made by putting other elements into another crystal's structure, and relaxing or resizing it with learned potentials"}, "values": {"filled_shells": {"Rb 4p": {"electrons_per_atom": 6.0, "centre_eV": -10.39, "lower_mark_eV": -10.6, "upper_mark_eV": -10.2}, "Pt 5d": {"electrons_per_atom": 8.2, "centre_eV": -2.43, "lower_mark_eV": -5.2, "upper_mark_eV": -0.5}, "O 2p": {"electrons_per_atom": 5.0, "centre_eV": -2.92, "lower_mark_eV": -5.4, "upper_mark_eV": -0.7}}, "shares_within_0.3_eV_of_the_valence_band_top_percent": {"O 2p": 54, "Pt 5d": 43, "the rest": 3}, "shares_within_0.3_eV_of_the_conduction_band_bottom_percent": {"O 2p": 48, "Pt 5d": 47, "the rest": 5}, "shares_of_the_highest_filled_state_percent": {"O 2p": 56, "Pt 5d": 42, "the rest": 1}, "shares_of_the_lowest_empty_state_percent": {"Pt 5d": 49, "O 2p": 45, "the rest": 7}}, "ground_state": {"method": "r²SCAN", "program": "our DFT code", "energy_above_hull_meV_per_atom": 0, "magnetic_order": "antiferromagnetic"}, "notes_on_the_results": {"notes": ["The highest energy at which Rb 4p holds most of the states is −10.12 eV, and the next band begins 4.25 eV above that.", "The remaining notes are on the crystal's structure and ground state.", "Learned potentials relaxed some other structures of this formula and put them higher, and DFT didn't calculate them, so one may still be lower.", "Without a U, the gap in r²SCAN of a compound with moments on an open d shell can be several times too narrow."]}, "run_times": {"this_property": ["Our DFT code, r²SCAN single point with density of states (10 atoms, 5×5×5 k-mesh, 10×10×10 k-mesh for the density of states, spin-polarised): 54 s on 16 vCPUs (Intel Xeon)."]}}